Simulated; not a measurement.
{"property": "ideal tensile strength", "host": "La2O3", "host_structure": "A-type", "load": "tension along [0 0 0 1]", "series": ["Ideal strengths of A-type La2O3", "The ideal strength of A-type crystals in tension along [0 0 0 1]"], "definition": "The crystal is stretched along [0 0 0 1], which is z, with its atoms and the other five stresses relaxed. The x axis is along [2 -1 -1 0]. The ideal strength is the first peak of the true stress against the engineering strain, along a path that keeps the cell's periodicity and the symmetry that the load leaves. It is an upper bound for a crystal with no defects, and real ones usually fail far below it.", "method": "r²SCAN, PBEsol and RPBE each relaxed the crystal and followed its own path, in VASP 6.6.1 (a patched build), in a cell of 5 atoms with 288 k-points and Gaussian smearing of 0.07 eV. All values are from plane waves to 600 eV and the PAW datasets La_GW and O_GW_new. Stresses were corrected for the basis's Pulay stress. An optimiser of ours relaxed whatever the load's symmetry leaves free, until what was left should change the stress by about 1% or 0.02 GPa, though a point, even the peak, can be some 6% high where the crystal is about to give way. The highest point was then nudged, within that symmetry, and relaxed again more tightly. A fall of under 2% or 0.03 GPa isn't counted as a peak. The peak is the highest calculated point, so its strain can be off by half a step, and its stress can be about 2% low. HSE06 is a single point at r²SCAN's peak, on 64 k-points. Its stress is the slope of its energy along that path, with r²SCAN's change to the finer mesh added, so it only estimates its own peak. The runs had no spin. r²SCAN's path was tested near its highest stress, and further back if it was unstable there. The test took the phonons by finite displacements (Phonopy), at the 4 wavevectors of a supercell of 20 atoms with 27 k-points, and long waves in every direction from the elastic constants under that stress. It misses instabilities at other wavevectors, and any that has healed by that strain. Wavevectors are in the conventional cell's reciprocal vectors. Gaps are those on the k-mesh. There is no spin–orbit coupling, zero-point motion or temperature.", "known_errors": "On the cases calculated so far, the main method missed its check against published measurements, most of them taken from abstracts or at second hand: the limit in tension should be at least the strength of the best whiskers, nanowires and sheets, and was 2.4 times that at the median of 31 axes. But it was over 10% below in 5, mostly fcc metals along [1 1 0], whose measurements are themselves doubtful. Over all, the order was right in 84% of the pairs whose measurements differ by over 30%. In a sample of cases, a finer k-mesh with less smearing moved most peaks by under 1%, but several metals' by up to 7%. Where a curve pauses, the mesh can also decide whether that pause counts as the first peak, and so change the value severalfold. Single points in a second code, our DFT code, on the same structures gave most peak stresses within 2%, and all over 1 GPa within 6%. Where PBEsol's peak was estimated in the same way as HSE06's, as a test, it missed that functional's own by 1% at the median, but by over 10% in a few cases.", "peak_stress_GPa": {"r2SCAN": 11.3, "PBEsol": 11.6, "RPBE": 7.17, "HSE06": 10.5}, "agreement": "The methods span 4.43 GPa, or 44% of their mean size.", "strain_at_the_peak_percent": {"r2SCAN": 15.0, "PBEsol": 15.0, "RPBE": 11.2}, "how_the_path_ends": {"r2SCAN, PBEsol and RPBE": "The stress passes through a smooth peak."}, "earlier_instability": "In r²SCAN no tested phonon or long wave is clearly unstable at a strain of 15.0%, where the stress is 100% of its highest.", "peak_stress_over_modulus_under_this_load_r2SCAN": 0.124, "unstrained_crystal": {"space_group": "P-3m1 (164)", "conventional_cell_to_which_the_indices_refer": {"r2SCAN": {"a_ang": 3.933, "c_ang": 6.125, "gamma": 120.0}, "PBEsol": {"a_ang": 3.904, "c_ang": 6.038, "gamma": 120.0}, "RPBE": {"a_ang": 3.962, "c_ang": 6.287, "gamma": 120.0}}, "modulus_under_this_load_from_the_elastic_constants_r2SCAN_GPa": 91, "the_same_from_a_parabola_through_the_path's_first_three_points_r2SCAN_GPa": 91, "structure_r2SCAN": {"cell_ang": [[3.933, 0.0, 0.0], [-1.967, 3.406, 0.0], [0.0, 0.0, 6.125]], "atoms_ang": ["La 0.000 2.271 1.508", "La 1.967 1.135 4.617", "O 0.000 0.000 0.000", "O 0.000 2.271 3.957", "O 1.967 1.135 2.168"]}}, "path_r2SCAN": {"columns": ["strain_percent", "stress_GPa", "energy_meV_per_atom", "volume_change_percent", "strain_along_x_percent", "strain_along_y_percent", "the_La–O_bond_that_stretches_most_ang", "gap_eV"], "rows": ["0.0 | 0.01 | 0.0 | 0.0 | 0.0 | 0.0 | 2.449 | 4.22", "1.0 | 0.92 | 0.5 | 0.5 | -0.2 | -0.2 | 2.464 | 4.25", "2.5 | 2.32 | 2.9 | 1.3 | -0.6 | -0.6 | 2.488 | 4.29", "5.0 | 4.7 | 11.8 | 2.6 | -1.2 | -1.2 | 2.535 | 4.29", "7.5 | 7.01 | 26.3 | 3.9 | -1.7 | -1.7 | 2.59 | 4.26", "10.0 | 9.06 | 46.2 | 5.3 | -2.2 | -2.2 | 2.663 | 4.25", "12.5 | 10.6 | 70.2 | 6.7 | -2.6 | -2.6 | 2.752 | 4.24", "15.0 | 11.3 | 96.8 | 8.2 | -3.0 | -3.0 | 2.878 | 4.26", "16.2 | 11.2 | 110.3 | 9.0 | -3.2 | -3.2 | 2.95 | 4.28", "17.5 | 10.8 | 123.5 | 9.9 | -3.3 | -3.3 | 3.036 | 4.3"]}, "tests_of_stability_r2SCAN": {"columns": ["strain_percent", "lowest_phonon", "stiffness_of_the_softest_long_wave_GPa"], "rows": ["15.0 | 1.38 THz at q = (0, 0.5, 0) | 2.1"]}, "path_PBEsol_strain_percent_and_stress_GPa": "0.0 0.0; 1.0 0.92; 2.5 2.32; 5.0 4.7; 7.5 7.03; 10.0 9.18; 12.5 10.9; 15.0 11.6; 16.2 11.6; 17.5 11.1", "path_RPBE_strain_percent_and_stress_GPa": "0.0 0.0; 1.0 0.88; 2.5 2.18; 5.0 4.21; 7.5 5.93; 10.0 6.97; 11.2 7.17; 12.5 7.07; 15.0 6.2", "at_the_highest_stress_r2SCAN": {"space_group": "P-3m1 (164)", "stresses_xx_yy_zz_yz_xz_xy_GPa_tension_positive": [0.0, 0.0, 11.3, 0.0, 0.0, 0.0], "bonds_in_the_cell_with_their_lengths_unstrained_and_here_ang": ["2 La–O: 2.45 to 2.88", "6 La–O: 2.73 to 2.79", "6 La–O: 2.36 to 2.32"], "structure": {"cell_ang": [[3.815, 0.0, 0.0], [-1.908, 3.304, 0.0], [0.0, 0.0, 7.044]], "atoms_ang": ["La 0.000 2.203 1.711", "La 1.908 1.101 5.333", "O 0.000 0.000 0.000", "O 0.000 2.203 4.589", "O 1.908 1.101 2.454"]}}, "gaps_there_on_HSE06's_mesh_eV": {"HSE06": 5.52, "r2SCAN": 4.4}, "run_times": ["r²SCAN relaxation of the crystal, in VASP (5 atoms): 415 s on 16 vCPUs (AMD EPYC).", "r²SCAN relaxations along the path, in VASP (5 atoms): 1,037 s on 16 vCPUs (AMD EPYC).", "HSE06 single point at the peak, in VASP (5 atoms): 1,079 s on 32 vCPUs (AMD EPYC).", "r²SCAN single point at the peak, in VASP (5 atoms): 22 s on 16 vCPUs (AMD EPYC).", "r²SCAN phonons and stiffness of the unstrained crystal, in VASP (20 atoms): 1,682 s on 32 vCPUs (AMD EPYC).", "r²SCAN phonons and stiffness of the strained crystal, in VASP (20 atoms): 1,015 s on 32 vCPUs (AMD EPYC).", "PBEsol relaxation of the crystal, in VASP (5 atoms): 121 s on 16 vCPUs (AMD EPYC).", "PBEsol relaxations along the path, in VASP (5 atoms): 344 s on 16 vCPUs (AMD EPYC).", "RPBE relaxation of the crystal, in VASP (5 atoms): 130 s on 16 vCPUs (AMD EPYC).", "RPBE relaxations along the path, in VASP (5 atoms): 342 s on 16 vCPUs (AMD EPYC)."]}